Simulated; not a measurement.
{"property": "how strain changes a point defect's energies", "host": "4H-SiC", "formula": "SiC", "defect": "Ti on a site of Si paired with a vacancy of C", "symbol": "Ti_Si–v_C", "method": "Plane-wave PAW DFT, in a supercell of 400 sites with one k-point at Γ, Gaussian smearing of 0.01 eV and no symmetry, at 0 K and without vibrations, dispersion or spin–orbit coupling. Each charge starts from its own lowest site, structure and spin, which a search of many sites, rebonded shapes and random moves had found in r²SCAN and HSE06, without strain and with an older build. HSE06 relaxed the atoms to 0.005 eV/Å without strain, and to 0.01 at each strain of the series. DD-r²SCAN and r²SCAN each moved the atoms again, without strain. Each method has its own lattice and elastic constants, and its cutoff's middle is 390 eV in HSE06, 450 eV in DD-r²SCAN and 450 eV in r²SCAN. DD-r²SCAN is a dielectric-dependent global hybrid on r²SCAN, whose 15.1% of exact exchange is the inverse of r²SCAN's optical permittivity. G₀W₀ gives only the slope of the host's gap, on r²SCAN's orbitals and lattice and among 6×6×2 k-points. Each relaxed cell was searched for lower electronic states, with an open shell's net spin held. A strained one starts from the unstrained structure and magnetic order, so another form may come lower under strain. Dipoles come from the stress less the perfect supercell's, averaged over the defect's own symmetry. Charged formation energies have Kumagai and Oba's correction, with r²SCAN's static permittivity and its slope in the strain. Their dipoles take the band edge's own slope, in place of the program's estimated offset.", "known_error": "Against measurements, and as a share of their mean size, HSE06 missed the volumes of 12 dopants in Si, Ge, GaAs and diamond by 20% on average, the pressure shifts of 16 levels in Si, Ge, GaAs and InP by 19%, and the traceless dipoles of 6 defects in Si and diamond by 26%, with every clear sign right. Most of those levels' shifts are largely the band's own. No other host was checked, and so no oxide or nitride.", "definitions": "Strain and stress are positive in tension. The conventional cell's a lies along x and its b in the plane of x and y, and tensors are listed as xx, yy, zz, yz, xz and xy. The elastic dipole is minus the formation energy's slope in the strain, with the atoms' chemical potentials fixed. The relaxation volume is that energy's slope in the pressure, where 1 Å³ is 6.24 meV/GPa. It's the crystal's change of volume at a fixed number of sites. An atom's listed neighbours are only its nearest, and may leave out bonds that are over about a tenth longer. So these volumes and the series leave out the new site that a vacancy's atom may take elsewhere, which its formation volume and enthalpy would include. A charged defect's values depend on where its electrons go, and have the Fermi level tied to the valence band's top unless they name the conduction band. Where a strain splits either edge, dipoles and slopes take its mean, while the series takes the highest valence state and the lowest conduction one. Under biaxial strain the crystal is a film on the named plane with a free face, and under uniaxial stress a bar along the named direction with free sides, both by linear elasticity. Slopes are for the printed orientation under each equivalent plane or direction. The series takes at each sign the one that lowers the energy most, as if the defect could turn. Each charge is oriented and turned by itself, so the difference of two charges' printed slopes needn't be a level's. The values hold only for the printed form and its copies under the host's symmetry. Any form on an unlike site or along an unlike bond (basal instead of along c, or the reverse) wasn't strained, though it can lie close in energy and have slopes of the other sign.", "notes": ["At the charge 0: Another spin lay close in the search, so the spin is uncertain.", "By the search it can also take the charge -2 and -1, at which it wasn't strained."], "host_crystal": {"space_group": "P6_3mc", "a_b_c_Å": {"HSE06": [3.073, 3.073, 10.056], "DD-r²SCAN": [3.069, 3.069, 10.048], "r²SCAN": [3.078, 3.078, 10.077]}, "volume_per_atom_Å3": {"HSE06": 10.28, "DD-r²SCAN": 10.25, "r²SCAN": 10.33}, "bulk_modulus_GPa": {"HSE06": 233, "DD-r²SCAN": 235, "r²SCAN": 227}, "elastic_constants_in_HSE06_GPa": {"C11": 528, "C12": 115, "C13": 58, "C33": 577, "C44": 171, "C66": 207}, "band_gap_eV": {"HSE06": 3.15, "DD-r²SCAN": 3.51, "r²SCAN": 2.61}, "gap_under_pressure_meV_per_GPa": {"HSE06": 2.4, "DD-r²SCAN": 3.0, "r²SCAN": 2.2, "G₀W₀": 4.4}, "dipole_to_add_per_unit_charge_for_the_conduction_band_in_HSE06_eV": [-2.6, -2.6, 6.7, 0.0, 0.0, 0.0]}, "states": [{"charge": 2, "net_spin_μB": 0, "structure_in_HSE06": {"point_group_within_0.1_Å": "m", "in_words": "One Ti has 3 C at 1.98 to 2.02 Å, and lies 0.20 Å from a site of Si, which in the perfect crystal has 4 neighbours at a mean 1.88 Å. A site of C, which in the perfect crystal has 4 neighbours at a mean 1.88 Å, is empty, with 1 Ti at 1.70 Å and 3 Si at 2.00 to 2.02 Å from its middle.", "nearest_atoms_Å": ["Ti 0.00 0.81 0.24", "C -1.58 1.89 -0.25", "C 1.58 1.89 -0.25", "Si -1.63 -1.78 0.41", "Si 1.63 -1.78 0.41", "Si 0.00 -0.86 -2.26", "C 0.00 0.96 2.26"]}, "elastic_dipole_eV": {"HSE06": [3.8, 10.2, -7.6, 2.2, 0.0, 0.0], "DD-r²SCAN": [4.3, 10.4, -7.4, 2.1, 0.0, 0.0], "r²SCAN": [4.6, 10.2, -6.9, 1.9, 0.0, 0.0]}, "relaxation_volume_Å3": {"HSE06": 1.4, "DD-r²SCAN": 1.6, "r²SCAN": 1.8}, "relaxation_volume_with_the_Fermi_level_at_the_conduction_band_Å3": {"HSE06": 2.2, "DD-r²SCAN": 2.6, "r²SCAN": 2.5}, "slopes_of_the_formation_energy": {"meV_per_%_of_biaxial_strain": {"(0 0 1)": {"HSE06": -156, "DD-r²SCAN": -160, "r²SCAN": -160}}, "meV_per_%_of_strain_under_uniaxial_stress": {"[1 0 0]": {"HSE06": -23, "DD-r²SCAN": -27, "r²SCAN": -31}, "[1 1 0], [0 1 0]": {"HSE06": -81, "DD-r²SCAN": -82, "r²SCAN": -81}}}}, {"charge": 1, "net_spin_μB": 1, "structure_in_HSE06": {"point_group_within_0.04_Å": "m", "in_words": "One Ti has 3 C at 2.00 to 2.13 Å and 1 Si at 2.81 Å, and lies 0.33 Å from a site of Si, which in the perfect crystal has 4 neighbours at a mean 1.88 Å. A site of C, which in the perfect crystal has 4 neighbours at a mean 1.88 Å, is empty, with 1 Ti at 1.62 Å and 3 Si at 1.94 to 1.97 Å from its middle. The largest moments, in μB, are 0.42 on Ti and 0.14 on Si.", "nearest_atoms_Å": ["Ti 0.68 -0.39 0.18", "Si -2.28 -0.48 0.50", "Si -0.73 2.22 0.50", "Si -0.68 0.39 -2.15", "C 2.46 0.43 -0.21", "C 0.86 -2.35 -0.21", "C 0.83 -0.48 2.30"]}, "Bader_charges_and_volumes_in_HSE06": "Ti +1.70 e and 9.7 Å³", "elastic_dipole_eV": {"HSE06": [4.7, 0.6, -1.7, 1.3, -2.3, -3.5], "DD-r²SCAN": [5.0, 1.0, -1.4, 1.4, -2.4, -3.5], "r²SCAN": [4.9, 1.1, -1.1, 1.4, -2.4, -3.3]}, "relaxation_volume_Å3": {"HSE06": 0.8, "DD-r²SCAN": 1.0, "r²SCAN": 1.2}, "relaxation_volume_with_the_Fermi_level_at_the_conduction_band_Å3": {"HSE06": 1.2, "DD-r²SCAN": 1.5, "r²SCAN": 1.5}, "slopes_of_the_formation_energy": {"meV_per_%_of_biaxial_strain": {"(0 0 1)": {"HSE06": -57, "DD-r²SCAN": -63, "r²SCAN": -62}}, "meV_per_%_of_strain_under_uniaxial_stress": {"[1 0 0], [0 1 0]": {"HSE06": -47, "DD-r²SCAN": -49, "r²SCAN": -48}, "[1 1 0]": {"HSE06": 27, "DD-r²SCAN": 23, "r²SCAN": 21}}}}, {"charge": 0, "net_spin_μB": 0, "structure_in_HSE06": {"point_group_within_0.1_Å": "m", "in_words": "One Ti has 2 C at 2.02 Å, 1 C at 2.19 Å, 1 Si at 2.65 Å and 2 Si at 2.88 Å, and lies 0.42 Å from a site of Si, which in the perfect crystal has 4 neighbours at a mean 1.88 Å. A site of C, which in the perfect crystal has 4 neighbours at a mean 1.88 Å, is empty, with 1 Ti at 1.54 Å and 3 Si at 1.87 to 1.92 Å from its middle.", "nearest_atoms_Å": ["Ti 0.66 -0.38 0.15", "Si -2.19 -0.42 0.56", "Si -0.74 2.11 0.56", "Si -0.60 0.35 -2.07", "C 2.48 0.41 -0.19", "C 0.88 -2.36 -0.19", "C 0.83 -0.48 2.32"]}, "Bader_charges_and_volumes_in_HSE06": "Ti +1.68 e and 9.5 Å³", "elastic_dipole_eV": {"HSE06": [0.0, -5.9, 7.0, 3.5, -6.0, -5.1], "DD-r²SCAN": [0.4, -5.3, 7.4, 3.6, -6.2, -5.0], "r²SCAN": [0.5, -5.0, 7.1, 3.3, -5.8, -4.7]}, "relaxation_volume_Å3": {"HSE06": 0.3, "DD-r²SCAN": 0.6, "r²SCAN": 0.6}, "slopes_of_the_formation_energy": {"meV_per_%_of_biaxial_strain": {"(0 0 1)": {"HSE06": 73, "DD-r²SCAN": 63, "r²SCAN": 58}}, "meV_per_%_of_strain_under_uniaxial_stress": {"[1 0 0], [0 1 0]": {"HSE06": -6, "DD-r²SCAN": -9, "r²SCAN": -10}, "[1 1 0]": {"HSE06": 99, "DD-r²SCAN": 94, "r²SCAN": 88}}}}], "levels": [{"transition": "(+2/+1)", "above_the_valence_band_eV": {"HSE06": 0.86, "DD-r²SCAN": 0.95, "r²SCAN": 0.48}, "growth_of_its_distance_from_the_valence_band_meV_per_GPa": {"HSE06": -4, "DD-r²SCAN": -4, "r²SCAN": -4}, "growth_of_its_distance_from_the_conduction_band_meV_per_GPa": {"HSE06": 6, "DD-r²SCAN": 7, "r²SCAN": 6}}, {"transition": "(+1/0)", "above_the_valence_band_eV": {"HSE06": 1.32, "DD-r²SCAN": 1.5, "r²SCAN": 0.99}, "growth_of_its_distance_from_the_valence_band_meV_per_GPa": {"HSE06": -3, "DD-r²SCAN": -3, "r²SCAN": -3}, "growth_of_its_distance_from_the_conduction_band_meV_per_GPa": {"HSE06": 6, "DD-r²SCAN": 6, "r²SCAN": 6}}], "agreement_of_the_methods": "Each of the defect's volumes and slopes has 3 methods. Of the 16 that aren't close to zero, they agree on every sign, and their range is a median 14% of the largest size. They agree on the order of the charges' volumes.", "series_in_HSE06": {"hydrostatic_pressure": {"volume_change_%": [-1.5, 0.0, 1.5], "pressure_GPa": [3.6, 0.0, -3.38], "band_gap_eV": [3.154, 3.146, 3.137], "charge_+2": {"change_in_formation_energy_meV": [27, 0, -36], "the_same_at_the_conduction_band_meV": [43, 0, -54], "mean_distance_from_Ti_to_its_3_nearest_C_Å": [1.985, 1.994, 2.001], "mean_distance_from_an_empty_site_of_C_to_its_neighbours_Å": [1.911, 1.931, 1.951]}, "charge_+1": {"change_in_formation_energy_meV": [13, 0, -23], "the_same_at_the_conduction_band_meV": [21, 0, -32], "mean_distance_from_Ti_to_its_3_nearest_C_Å": [2.034, 2.043, 2.052], "mean_distance_from_an_empty_site_of_C_to_its_neighbours_Å": [1.851, 1.87, 1.888]}, "charge_0": {"change_in_formation_energy_meV": [1, 0, -11], "mean_distance_from_Ti_to_its_3_nearest_C_Å": [2.065, 2.075, 2.085], "mean_distance_from_an_empty_site_of_C_to_its_neighbours_Å": [1.786, 1.802, 1.819]}, "(+2/+1)_above_the_valence_band_eV": [0.85, 0.864, 0.877], "(+1/0)_above_the_valence_band_eV": [1.311, 1.323, 1.335]}, "biaxial_strain_on_(0 0 1)": {"strain_%": [-2.0, -1.0, 0.0, 1.0, 2.0], "stress_GPa": [-13.71, -6.58, 0.0, 6.06, 11.62], "volume_change_per_unit_strain": 1.8, "band_gap_eV": [2.986, 3.073, 3.146, 3.145, 3.042], "rise_of_the_valence_top_beyond_its_mean_slope_meV": [14, 3, 0, 62, 158], "charge_+2": {"change_in_formation_energy_meV": [278, 148, 0, -48, -58], "the_same_at_the_conduction_band_meV": [-42, 2, 0, -50, -266], "mean_distance_from_Ti_to_its_3_nearest_C_Å": [1.975, 1.984, 1.994, 2.003, 2.012], "mean_distance_from_an_empty_site_of_C_to_its_neighbours_Å": [1.889, 1.91, 1.931, 1.954, 1.977]}, "charge_+1": {"change_in_formation_energy_meV": [51, 42, 0, -15, -35], "the_same_at_the_conduction_band_meV": [-109, -31, 0, -16, -139], "mean_distance_from_Ti_to_its_3_nearest_C_Å": [2.013, 2.028, 2.043, 2.059, 2.075], "mean_distance_from_an_empty_site_of_C_to_its_neighbours_Å": [1.825, 1.847, 1.87, 1.894, 1.921]}, "charge_0": {"change_in_formation_energy_meV": [-221, -92, 0, 54, 72], "mean_distance_from_Ti_to_its_3_nearest_C_Å": [2.046, 2.06, 2.075, 2.09, 2.104], "mean_distance_from_an_empty_site_of_C_to_its_neighbours_Å": [1.763, 1.782, 1.802, 1.824, 1.847]}, "(+2/+1)_above_the_valence_band_eV": [0.636, 0.757, 0.864, 0.896, 0.887], "(+1/0)_above_the_valence_band_eV": [1.051, 1.19, 1.323, 1.392, 1.43]}, "uniaxial_stress_along_[1 0 0]_unless_another_is_named": {"strain_%": [-1.0, 0.0, 1.0], "stress_GPa": [-5.12, 0.0, 4.87], "volume_change_per_unit_strain": 0.71, "band_gap_eV": [3.04, 3.146, 3.068], "rise_of_the_valence_top_beyond_its_mean_slope_meV": [55, 0, 50], "charge_+2": {"direction": ["[1 0 0]", null, "[1 1 0]"], "change_in_formation_energy_meV": [119, 0, 11], "the_same_at_the_conduction_band_meV": [-93, 0, -145], "mean_distance_from_Ti_to_its_3_nearest_C_Å": [1.989, 1.994, 1.997], "mean_distance_from_an_empty_site_of_C_to_its_neighbours_Å": [1.919, 1.931, 1.938]}, "charge_+1": {"direction": ["[1 1 0]", null, "[1 0 0]"], "change_in_formation_energy_meV": [12, 0, -5], "the_same_at_the_conduction_band_meV": [-94, 0, -83], "mean_distance_from_Ti_to_its_3_nearest_C_Å": [2.034, 2.043, 2.048], "mean_distance_from_an_empty_site_of_C_to_its_neighbours_Å": [1.856, 1.87, 1.877]}, "charge_0": {"direction": ["[1 1 0]", null, "[1 0 0]"], "change_in_formation_energy_meV": [-114, 0, -13], "mean_distance_from_Ti_to_its_3_nearest_C_Å": [2.067, 2.075, 2.079], "mean_distance_from_an_empty_site_of_C_to_its_neighbours_Å": [1.791, 1.802, 1.809]}, "(+2/+1)_above_the_valence_band_eV": [0.757, 0.864, 0.848], "(+1/0)_above_the_valence_band_eV": [1.197, 1.323, 1.315]}}, "run_times": ["HSE06 relaxation and search for lower states of the perfect supercell, in the DFT code (400 atoms): 36 s on one H200.", "HSE06 relaxation and search for lower states, in the DFT code, 3 runs (399 atoms): 38 to 58 s each on one H100.", "HSE06 relaxations and searches for lower states under strain of the perfect supercell, in the DFT code, 3 runs (400 atoms): 63 to 113 s each on one H200.", "HSE06 relaxations and searches for lower states under strain of the perfect supercell, in the DFT code (400 atoms): 61 s on one H100.", "HSE06 relaxations and searches for lower states under strain, in the DFT code, 3 runs (399 atoms): 254 to 474 s each on one H100.", "DD-r²SCAN relaxation and search for lower states of the perfect supercell, in the DFT code (400 atoms): 45 s on one H100.", "DD-r²SCAN relaxation and search for lower states, in the DFT code, 3 runs (399 atoms): 53 to 82 s each on one H100.", "r²SCAN relaxation and search for lower states of the perfect supercell, in the DFT code (400 atoms): 122 s on 16 vCPUs (AMD EPYC).", "r²SCAN relaxation and search for lower states, in the DFT code, 3 runs (399 atoms): 295 to 361 s each on 16 vCPUs (AMD EPYC 9755, Intel Xeon 6975P-C)."]}